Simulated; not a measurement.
{"formula": "FrSb", "space_group": "P2_12_12_1", "property": "Bader charges", "method": {"name": "r²SCAN+rVV10, with Bader's analysis of the density", "program": "our DFT code", "known_error": "In our tests on over 100 crystals, our DFT code's and VASP's mean charges of an element differed by 0.01 e in the median, and by about 0.3 e at most, in perchlorates, where our DFT code's match a calculation with all the electrons."}, "notes": ["A Bader charge is not an oxidation state: in a salt it's usually smaller, and in an alloy it also counts how the atoms share the space.", "Our own script averages the atoms' charges, and gives any maximum of the density on a bond between two like atoms of a non-metal or metalloid to those atoms.", "The values leave out spin–orbit coupling.", "The remaining notes are on the crystal's structure and ground state.", "Nearly all the compounds of Fr from which the hull is built are copies of like elements' compounds, so a missing competing phase is likelier than usual.", "Without spin–orbit coupling, a narrow gap in r²SCAN+rVV10 of a compound of Sb, Te, Hg or Tl can be too wide as well as too narrow."], "structure": {"cell": {"a": 7.416, "b": 7.763, "c": 13.451}, "sites": [["Fr", "4a", 0.098, 0.11, 0.416], ["Fr", "4a", 0.1703, 0.3225, 0.7765], ["Sb", "4a", 0.0969, 0.568, 0.5264], ["Sb", "4a", 0.1727, 0.178, 0.1139]], "relaxed_in": "r²SCAN+rVV10", "starting_structure": "a guess, made by putting other elements into another crystal's structure, with its cell estimated from like compounds, by learned potentials and a fit to DFT's volumes"}, "values": {"mean_charges_e": {"Fr": 0.7, "Sb": -0.7}, "mean_basin_volumes_Å3": {"Fr": 47.4, "Sb": 48.9}}, "ground_state": {"method": "r²SCAN+rVV10", "program": "our DFT code", "energy_above_hull_meV_per_atom": 0, "magnetic_order": "none"}, "run_times": {"this_property": ["Our DFT code, r²SCAN+rVV10 single point with Bader charges (16 atoms, 75 k-points): 82 s on 16 vCPUs (Intel Xeon)."]}}